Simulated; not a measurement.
{"material": "Pm-3m SrTiO₃(100) on P4/nmm SmSF(001)", "family": "junctions of semiconductors and insulators", "design": {"substrate": "SmSF", "film": "SrTiO3", "fit": 1}, "method": "One abrupt interface between two stoichiometric slabs in vacuum, at 0 K, with the film strained to the substrate. Indices are on the axes of each space group's standard setting. Each crystal was relaxed beforehand in r²SCAN+rVV10 in VASP. The learned potential PET-MAD ranked its faces and endings, and with D3 chose the arrangement, and but for magnetic metals and some other magnets set the film's thinning and inner displacements and each slab's far face, which DFT holds as they are. r²SCAN+rVV10 in our DFT code (PAW, 480 eV, dipole correction) relaxed up to 6 Å on each side of the interface, and the same atoms of each slab alone, for up to three pairs of endings. The values are those of the pair with the highest work of separation less the cost of its two cuts, which is the potential's less what the bare slabs gain in DFT. Band edges are those of the unstrained bulk crystals in HSE06, plus any spin–orbit shift from r²SCAN in VASP, lined up by the atoms' potentials in each slab's middle, and followed to the interface along any field there.", "check_against_measurements": {"summary": "The valence offsets were compared with published measurements on 103 pairs, whatever face was measured, and the conduction offsets on 40, many of them derived from measured gaps. They were 0.91 and 0.93 eV off (root mean square). Half of the valence offsets were within 0.38 eV, but 19 missed by over 1 eV, and the worst by 3.9 eV. Sorted afterwards, those with a face that is said to be made neutral by a partly filled plane, or with a warning of a field, did no better than predicting no change, and those with a gap of over 6 eV were about 1.2 eV off. The work and the dipole are unchecked. About a fifth of the library was added after this comparison: most of its magnets, ordered alloys and semimetals, every crystal of over 24 atoms, and those with Pr, Nd or a noble gas.", "properties": {"valence offset": {"bar": "missed, with a mean error in a change of 0.92 eV, against a bar of 0.35 and 1.76 for predicting no change", "least_change_taken_as_resolved": "0.95 eV"}, "conduction offset": {"bar": "missed, with a mean error in a change of 0.70 eV, against a bar of 0.35 and 1.42 for predicting no change", "least_change_taken_as_resolved": "0.95 eV"}}}, "known_limit": "Where our DFT code holds a lanthanide's 4f shell in the core, it uses pslibrary's PAW files with an added f projector. That projector was set by agreement with VASP, so a repeat in VASP isn't wholly independent.", "warnings": ["The 4f electrons of Sm are held in the core, as for a trivalent atom, by pslibrary's PAW files with an added f projector that was set by agreement with VASP.", "Nothing tests how far the two crystals would react in time, or whether this interface could be grown. Other faces, endings or oxygen contents can give very different values."], "substrate": {"formula": "SmSF", "space_group": "P4/nmm", "lattice_lengths_A": [3.866, 3.866, 6.854], "face": "(001)", "cells_in_the_ending": 1, "outer_planes_before_relaxing": "S, Sm at 0.9 Å, F₂ at 2.4 Å", "on_the_relaxed_bare_face": "each element's outermost atom lies at a depth of 0.0 Å for S, 0.9 Å for Sm and 2.5 Å for F", "hse06_gap_eV": 2.04, "r2scan_rvv10_gap_without_spin_orbit_coupling_eV": 1.6, "spin_orbit_coupling_included": true, "bare_ionisation_energy_eV": 7.13, "bare_electron_affinity_eV": 5.09}, "film": {"formula": "SrTiO3", "space_group": "Pm-3m", "lattice_lengths_A": [3.902, 3.902, 3.902], "face": "(100)", "cells_in_the_ending": 1, "outer_planes_before_relaxing": "TiO₂, SrO at 2.0 Å", "on_the_relaxed_bare_face": "each element's outermost atom lies at a depth of 0.0 Å for O, 0.1 Å for Ti and 1.8 Å for Sr", "note": "The lattice lengths are the unstrained crystal's, and the bare levels the strained film's.", "hse06_gap_eV": 3.34, "r2scan_rvv10_gap_without_spin_orbit_coupling_eV": 2.27, "spin_orbit_coupling_included": true, "bare_ionisation_energy_eV": 7.16, "bare_electron_affinity_eV": 3.82}, "fit": "1 cell of SrTiO₃(100) on 1 of SmSF(001), with [001] along [100], in 14.9 Å² and 43 atoms; the film is strained by −0.9% and −0.9% in the plane and +0.8% along its normal", "values": {"valence_offset_eV": 0.43, "conduction_offset_eV": 1.73, "work_of_separation_J_per_m2": 0.86, "shortest_distance_across_A": 2.62, "interface_dipole_eV": 0.46, "alignment": "staggered (type II), with the lower conduction edge in SmSF and the higher valence edge in SrTiO₃"}, "standard_errors": {"work_of_separation_J_per_m2": 0.01, "valence_offset_eV": 0.06, "conduction_offset_eV": 0.06, "interface_dipole_eV": 1.23, "shortest_distance_across_A": 0.12}, "definitions": {"valence_offset_eV": "The film's valence edge less the substrate's.", "conduction_offset_eV": "The film's conduction edge less the substrate's.", "work_of_separation_J_per_m2": "The energy to part the interface into two relaxed slabs, with the film still strained.", "shortest_distance_across_A": "The shortest distance between an atom of the substrate and one of the film.", "interface_dipole_eV": "How far joining raises the film's levels against the substrate's, from where a common vacuum level puts them.", "standard_errors": "Rough allowances for tied endings, a field in a slab, charge in r²SCAN's bands or a semimetal's gap on the k-mesh. They aren't statistical, and leave out the method's own error."}, "search": ["the learned potential PET-MAD, with D3's dispersion, relaxed 32 placings of 2 pairs of endings, and has a work of separation of 1.00 J/m² for this one", "SmSF ends, before relaxing and in one cell of its face, in S, Sm at 0.9 Å, F₂ at 2.4 Å", "SrTiO₃ ends, before relaxing and in one cell of its face, in TiO₂, SrO at 2.0 Å", "the potential has no spin, and was given Y in place of Sm"], "other_endings": ["in the same DFT with SrTiO₃ ending in SrO, TiO₂ at 2.0 Å, which ranks 0.02 J/m² behind: valence offset +0.56 eV, conduction offset +1.86 eV, dipole −2.00 eV and work of separation 0.83 J/m², with a bare ionisation energy of 4.57 eV for SrTiO₃ and Sr–S nearest across (its joined cell's furthest atom, of Sr, moved 0.26 Å)", "another pair of endings ties with the first, in this ranking or in the potential's alone, so its values could have come first"], "bonding": "shortest distance across 2.62 Å (Ti–S, the film's atom first); contacts within 1.17 times their covalent radii and 0.7 Å of both atoms' shortest: Ti–S 6.7 per nm² at 2.62 Å", "structure": {"cell_A": [[3.866, 0.0, 0.0], [0.0, 3.866, 0.0], [0.0, 0.0, 51.84]], "symbols": "S Sm F F Sm S S Sm F F Sm S S Sm F F Sm S Sr O Ti O O Sr O Ti O O Sr O Ti O O Sr O Ti O O Sr O Ti O O", "substrate_atoms": 18, "positions_from_the_learned_potential_A": [[1.94, 0.0, 6.68], [0.01, 1.93, 7.61], [0.01, 3.87, 9.12], [1.94, 1.93, 9.12], [1.93, 0.0, 10.64], [0.0, 1.93, 11.45], [1.93, 0.0, 13.46], [0.0, 1.93, 14.32], [0.0, 0.0, 15.88], [1.93, 1.93, 15.88], [1.93, 0.0, 17.44], [0.0, 1.93, 18.3], [1.93, 0.0, 20.32], [0.0, 1.94, 21.1], [0.0, 0.01, 22.65], [1.93, 1.94, 22.65], [1.93, 0.01, 24.15], [3.86, 1.94, 24.96], [1.9, 0.06, 44.96], [3.83, 1.98, 45.16], [3.83, 1.99, 43.24], [3.83, 0.05, 43.2], [1.9, 1.99, 43.2], [1.9, 0.05, 41.18], [3.83, 1.99, 41.22], [3.83, 1.99, 39.28], [3.83, 0.05, 39.28], [1.9, 1.99, 39.28], [1.9, 0.05, 37.31], [3.83, 1.99, 37.31], [3.83, 1.99, 35.35], [3.83, 0.05, 35.35], [1.9, 1.99, 35.35], [1.9, 0.05, 33.38], [3.83, 1.99, 33.38], [3.82, 2.0, 31.42], [3.84, 0.05, 31.43], [1.91, 1.98, 31.43], [1.88, 0.07, 29.39], [3.85, 1.97, 29.48], [3.77, 2.05, 27.58], [3.86, 0.03, 27.54], [1.93, 1.96, 27.54]], "relaxed_positions_A": [[1.94, 0.0, 6.68], [0.01, 1.93, 7.61], [0.01, 3.87, 9.12], [1.94, 1.93, 9.12], [1.93, 0.0, 10.64], [0.0, 1.93, 11.45], [1.93, 0.0, 13.46], [0.0, 1.93, 14.32], [0.0, 0.0, 15.88], [1.93, 1.93, 15.88], [1.93, 0.0, 17.44], [0.0, 1.93, 18.3], [1.93, 0.0, 20.32], [-0.0, 1.94, 21.17], [-0.0, 0.01, 22.72], [1.93, 1.94, 22.72], [1.93, 0.01, 24.28], [3.86, 1.95, 25.06], [1.91, 0.04, 45.06], [3.84, 1.97, 45.25], [3.84, 1.97, 43.34], [3.84, 0.04, 43.3], [1.91, 1.97, 43.29], [1.91, 0.04, 41.28], [3.84, 1.97, 41.32], [3.84, 1.97, 39.37], [3.84, 0.04, 39.37], [1.91, 1.97, 39.37], [1.91, 0.04, 37.41], [3.84, 1.97, 37.41], [3.84, 1.97, 35.44], [3.84, 0.04, 35.44], [1.91, 1.97, 35.44], [1.91, 0.04, 33.47], [3.84, 1.97, 33.47], [3.84, 1.98, 31.53], [3.84, 0.04, 31.52], [1.91, 1.97, 31.52], [1.9, 0.04, 29.49], [3.85, 1.97, 29.56], [3.83, 1.98, 27.68], [3.85, 0.03, 27.63], [1.92, 1.97, 27.63]], "largest_force_eV_per_A": 0.062}, "run_times": ["structure search with the learned potential PET-MAD and D3 (43 atoms): 163 s on 16 vCPUs (AMD EPYC).", "r²SCAN+rVV10 potentials and edges of a bulk crystal in our DFT code, 2 runs (5 to 6 atoms): 4 s each on 16 vCPUs (AMD EPYC).", "HSE06 band edges of a bulk crystal in our DFT code (6 atoms): 72 s on 16 vCPUs (Intel Xeon).", "HSE06 band edges of a bulk crystal in our DFT code (5 atoms): 5 s on 16 vCPUs (Intel Xeon).", "r²SCAN+rVV10 relaxation of a slab in our DFT code, 5 runs (18 to 43 atoms): 20 to 156 s each on 16 vCPUs (AMD EPYC, Intel Xeon).", "r²SCAN+rVV10 single point of a slab in our DFT code, 5 runs (18 to 43 atoms): 12 to 56 s each on 16 vCPUs (AMD EPYC, Intel Xeon)."]}